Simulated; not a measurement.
{"material": "perovskite CaTiO₃ with 7 Sn for Ti in 8 formula units, with its cations in a quasi-random order, stress-free", "wanted": "its energy against competing phases", "series": ["perovskite ATiO₃ with 7 Sn for Ti in 8 formula units, with its cations in a quasi-random order, stress-free: A changes", "perovskite CaTiO₃ with 7 M for Ti in 8 formula units, with its cations in a quasi-random order, stress-free: M changes", "perovskite CaTiO₃ with n times 1 Sn for Ti, with its cations in a quasi-random order, stress-free: the share changes"], "method": "Plane-wave PAW DFT in VASP 6.6.1 (a patched build, r10), at 0 K and without spin, in a neutral periodic cell, Ca₈TiSn₇O₂₄. It has a cutoff of 600 eV, mostly the GW potentials, a correction for Pulay stress, and 8 k-points, moved a quarter of a step off Γ. Its cations' order is the one in that cell whose pair correlations are nearest to a random alloy's. The learned potential PET-MAD searched for distortions from 34 shaken starts, and PBEsol relaxed its lowest minimum. Each functional relaxed the atoms and the lattice itself, and went on downhill wherever a vibration at Γ was unstable, alone or with a strain, whose stiffness was taken from the learned potential. So only distortions with this cell's period were tried. Each other phase has its own search and relaxations, in a cell and on a k-mesh of its own. HSE06's energies are for the r²SCAN+rVV10 structures, as PBEsol's on a fine k-mesh plus the hybrid's change from it on a coarse one.", "definitions": "A formula unit is that of the undoped host, CaTiO₃, with its share of any added or missing atoms. Energies have no zero-point or thermal part, and no surfaces. A cell's framework is the bonds of the cations on Ti's sites, up to 1.3 times each one's mean length. The cell counts as its phase while it keeps most of the ideal framework's bonds, gains few others, and keeps roughly its shape, so it may be tilted, distorted, or rebuilt around a dopant. Coordinations are Hoppe's effective ones. Other compounds of these elements, which weren't tried, may lie lower.", "known_errors": ["These energies have no check against measurements for such oxides.", "In four cases, finer k-meshes moved these energies by up to 1.5 meV per formula unit (6% of that difference), and HSE06's by up to 4 meV (1% of that one).", "A doped cell is one arrangement, and not an average over them. So the arrangement, and the cell's shape, can decide the sign of a change, and of a trend with the share.", "The learned potential slightly favours polar forms. Of the first 135 cells that were searched again from another seed, two ended lower, by 1 and 4 meV per formula unit. "], "a_formula_unit_could_split_into": {"perovskite CaTiO₃": 0.125, "perovskite CaSnO₃": 0.875}, "its energy over the compounds into which it could split, in meV per formula unit": {"r²SCAN+rVV10": 20.9, "PBEsol": 22.5, "LDA": 22.3, "HSE06": 23.2, "methods_agree_on_the_sign": "yes"}, "each_phase_in_r²SCAN+rVV10": {"perovskite": {"space_group": "P-1", "a_b_c_A": [3.932, 3.933, 3.92], "volume_per_formula_unit_A3": 60.6, "mean_bond_A_and_coordination": {"Ca": [2.433, 6.7], "Sn": [2.058, 6.0], "Ti": [1.979, 6.0]}, "framework's_bonds": {"ideal": 48, "lost": 0, "new": 0}, "largest_shift_from_an_ideal_site_A": 0.64, "HSE06_gap_eV": 4.62}, "perovskite CaTiO₃": {"space_group": "Pnma", "a_b_c_A": [3.813, 3.813, 3.802], "volume_per_formula_unit_A3": 55.25, "mean_bond_A_and_coordination": {"Ca": [2.462, 7.7], "Ti": [1.953, 6.0]}, "framework's_bonds": {"ideal": 24, "lost": 0, "new": 0}, "largest_shift_from_an_ideal_site_A": 0.44, "HSE06_gap_eV": 3.97}, "perovskite CaSnO₃": {"space_group": "Pnma", "a_b_c_A": [3.949, 3.949, 3.936], "volume_per_formula_unit_A3": 61.37, "mean_bond_A_and_coordination": {"Ca": [2.429, 6.5], "Sn": [2.062, 6.0]}, "framework's_bonds": {"ideal": 24, "lost": 0, "new": 0}, "largest_shift_from_an_ideal_site_A": 0.62, "HSE06_gap_eV": 4.28}}, "run_times": ["a search with the learned potential PET-MAD, 3 runs (20 to 40 atoms): 67 to 93 s each on 16 vCPUs (AMD EPYC, Intel Xeon).", "PBEsol relaxation in VASP, 2 runs (40 atoms): 295 to 334 s each on 32 vCPUs (AMD EPYC).", "PBEsol forces on displaced atoms in VASP, 8 runs (40 atoms): 1,498 to 4,187 s each on 32 vCPUs (AMD EPYC, Intel Xeon).", "r²SCAN+rVV10 relaxation in VASP (40 atoms): 768 s on 32 vCPUs (Intel Xeon).", "PBEsol permittivity and Born charges by perturbation theory in VASP, 2 runs (40 atoms): 2,320 to 3,313 s each on 32 vCPUs (AMD EPYC, Intel Xeon).", "r²SCAN+rVV10 forces on displaced atoms in VASP, 7 runs (40 atoms): 855 to 1,562 s each on 32 vCPUs (AMD EPYC, Intel Xeon).", "r²SCAN+rVV10 relaxation under constant forces in VASP (40 atoms): 1,306 s on 32 vCPUs (AMD EPYC).", "r²SCAN+rVV10 levels on a fine mesh in VASP (40 atoms): 1,043 s on 32 vCPUs (AMD EPYC).", "PBEsol relaxation under constant forces in VASP (40 atoms): 426 s on 32 vCPUs (AMD EPYC).", "PBEsol levels on a fine mesh in VASP, 2 runs (40 atoms): 704 to 801 s each on 32 vCPUs (AMD EPYC).", "LDA relaxation in VASP (40 atoms): 596 s on 32 vCPUs (AMD EPYC).", "LDA forces on displaced atoms in VASP, 3 runs (40 atoms): 324 to 1,430 s each on 32 vCPUs (AMD EPYC).", "LDA permittivity and Born charges by perturbation theory in VASP (40 atoms): 1,852 s on 32 vCPUs (AMD EPYC).", "LDA relaxation under constant forces in VASP (40 atoms): 341 s on 32 vCPUs (AMD EPYC).", "LDA levels on a fine mesh in VASP (40 atoms): 560 s on 32 vCPUs (AMD EPYC).", "HSE06 single point in VASP, 3 runs (20 to 40 atoms): 344 to 1,452 s each on 32 vCPUs (AMD EPYC, Intel Xeon).", "dielectric-dependent hybrid single point in VASP (40 atoms): 1,253 s on 32 vCPUs (AMD EPYC).", "PBEsol relaxation in VASP, 4 runs (20 atoms): 103 to 178 s each on 16 vCPUs (AMD EPYC, Intel Xeon).", "PBEsol forces on displaced atoms in VASP, 4 runs (20 atoms): 582 to 704 s each on 16 vCPUs (AMD EPYC, Intel Xeon).", "r²SCAN+rVV10 relaxation in VASP, 2 runs (20 atoms): 630 to 691 s each on 16 vCPUs (AMD EPYC).", "PBEsol permittivity and Born charges by perturbation theory in VASP, 2 runs (20 atoms): 832 to 872 s each on 16 vCPUs (AMD EPYC).", "r²SCAN+rVV10 forces on displaced atoms in VASP, 5 runs (20 atoms): 498 to 1,066 s each on 16 vCPUs (AMD EPYC, Intel Xeon).", "LDA relaxation in VASP, 2 runs (20 atoms): 141 to 183 s each on 16 vCPUs (AMD EPYC, Intel Xeon).", "LDA forces on displaced atoms in VASP, 3 runs (20 atoms): 151 to 623 s each on 16 vCPUs (AMD EPYC).", "PBEsol levels on a fine mesh in VASP, 2 runs (20 atoms): 107 to 136 s each on 16 vCPUs (Intel Xeon)."]}